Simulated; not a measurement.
{"material": "R-3m RbHoS₂(10-14) on P-3m1 MgCl₂(0001)", "family": "junctions of semiconductors and insulators", "design": {"substrate": "MgCl2", "film": "RbHoS2", "fit": 1}, "method": "One abrupt interface between two stoichiometric slabs in vacuum, at 0 K, with the film strained to the substrate. Indices are on the axes of each space group's standard setting. Each crystal was relaxed beforehand in r²SCAN+rVV10 in VASP. The learned potential PET-MAD ranked its faces and endings, and with D3 chose the arrangement, and but for magnetic metals and some other magnets set the film's thinning and inner displacements and each slab's far face, which DFT holds as they are. r²SCAN+rVV10 in our DFT code (PAW, 480 eV, dipole correction) relaxed up to 6 Å on each side of the interface, and the same atoms of each slab alone, for up to three pairs of endings. The values are those of the pair with the highest work of separation less the cost of its two cuts, which is the potential's less what the bare slabs gain in DFT. Band edges are those of the unstrained bulk crystals in HSE06, plus any spin–orbit shift from r²SCAN in VASP, lined up by the atoms' potentials in each slab's middle, and followed to the interface along any field there.", "check_against_measurements": {"summary": "The valence offsets were compared with published measurements on 103 pairs, whatever face was measured, and the conduction offsets on 40, many of them derived from measured gaps. They were 0.91 and 0.93 eV off (root mean square). Half of the valence offsets were within 0.38 eV, but 19 missed by over 1 eV, and the worst by 3.9 eV. Sorted afterwards, those with a face that is said to be made neutral by a partly filled plane, or with a warning of a field, did no better than predicting no change, and those with a gap of over 6 eV were about 1.2 eV off. The work and the dipole are unchecked. About a fifth of the library was added after this comparison: most of its magnets, ordered alloys and semimetals, every crystal of over 24 atoms, and those with Pr, Nd or a noble gas.", "properties": {"valence offset": {"bar": "missed, with a mean error in a change of 0.92 eV, against a bar of 0.35 and 1.76 for predicting no change", "least_change_taken_as_resolved": "0.95 eV"}, "conduction offset": {"bar": "missed, with a mean error in a change of 0.70 eV, against a bar of 0.35 and 1.42 for predicting no change", "least_change_taken_as_resolved": "0.95 eV"}}}, "known_limit": "Where our DFT code holds a lanthanide's 4f shell in the core, it uses pslibrary's PAW files with an added f projector. That projector was set by agreement with VASP, so a repeat in VASP isn't wholly independent.", "warnings": ["The 4f electrons of Ho are held in the core, as for a trivalent atom, by pslibrary's PAW files with an added f projector that was set by agreement with VASP.", "Nothing tests how far the two crystals would react in time, or whether this interface could be grown. Other faces, endings or oxygen contents can give very different values."], "substrate": {"formula": "MgCl2", "space_group": "P-3m1", "lattice_lengths_A": [3.615, 3.615, 5.845], "face": "(0001)", "cells_in_the_ending": 1, "outer_planes_before_relaxing": "Cl, Mg at 1.4 Å, Cl at 2.7 Å", "on_the_relaxed_bare_face": "each element's outermost atom lies at a depth of 0.0 Å for Cl and 1.4 Å for Mg", "hse06_gap_eV": 7.0, "r2scan_rvv10_gap_without_spin_orbit_coupling_eV": 6.38, "spin_orbit_coupling_included": false, "bare_ionisation_energy_eV": 8.92, "bare_electron_affinity_eV": 1.92}, "film": {"formula": "RbHoS2", "space_group": "R-3m", "lattice_lengths_A": [4.022, 4.022, 22.815], "face": "(10-14)", "cells_in_the_ending": 1, "outer_planes_before_relaxing": "RbHoS, S at 0.5 Å, RbHoS at 3.1 Å", "on_the_relaxed_bare_face": "each element's outermost atom lies at a depth of 0.0 Å for Rb, 0.2 Å for S and 0.7 Å for Ho", "note": "The lattice lengths are the unstrained crystal's, and the bare levels the strained film's.", "hse06_gap_eV": 3.16, "r2scan_rvv10_gap_without_spin_orbit_coupling_eV": 2.62, "spin_orbit_coupling_included": true, "bare_ionisation_energy_eV": 4.9, "bare_electron_affinity_eV": 1.74}, "fit": "4 cells of RbHoS₂(10-14) on 12 of MgCl₂(0001), with [12-3-1] along [5-4-10], in 135.8 Å² and 256 atoms; the film is strained by −1.4% and −4.0% in the plane and +1.3% along its normal", "values": {"valence_offset_eV": 4.14, "conduction_offset_eV": 0.3, "work_of_separation_J_per_m2": 0.2, "shortest_distance_across_A": 3.39, "interface_dipole_eV": 0.12, "alignment": "staggered (type II), with the lower conduction edge in MgCl₂ and the higher valence edge in RbHoS₂"}, "standard_errors": {}, "definitions": {"valence_offset_eV": "The film's valence edge less the substrate's.", "conduction_offset_eV": "The film's conduction edge less the substrate's.", "work_of_separation_J_per_m2": "The energy to part the interface into two relaxed slabs, with the film still strained.", "shortest_distance_across_A": "The shortest distance between an atom of the substrate and one of the film.", "interface_dipole_eV": "How far joining raises the film's levels against the substrate's, from where a common vacuum level puts them."}, "search": ["the learned potential PET-MAD, with D3's dispersion, relaxed 32 placings, and has a work of separation of 0.34 J/m² for this one", "MgCl₂ ends, before relaxing and in one cell of its face, in Cl, Mg at 1.4 Å, Cl at 2.7 Å", "RbHoS₂ ends, before relaxing and in one cell of its face, in RbHoS, S at 0.5 Å, RbHoS at 3.1 Å", "the potential has no spin, and was given Y in place of Ho"], "other_endings": [], "bonding": "shortest distance across 3.39 Å (Rb–Cl, the film's atom first); contacts within 1.17 times their covalent radii and 0.7 Å of both atoms' shortest: Rb–Cl 3.7 per nm² at 3.39–3.66 Å", "structure": {"cell_A": [[-1.807, 9.391, 0.0], [-14.459, 0.0, 0.0], [0.0, 0.0, 56.0]], "symbols": "Cl Mg Cl Cl Mg Cl Cl Mg Cl Cl Mg Cl Cl Mg Cl Cl Mg Cl Cl Mg Cl Cl Mg Cl Cl Mg Cl Cl Mg Cl Cl Mg Cl Cl Mg Cl Cl Mg Cl Cl Mg Cl Cl Mg Cl Cl Mg Cl Cl Mg Cl Cl Mg Cl Cl Mg Cl Cl Mg Cl Cl Mg Cl Cl Mg Cl Cl Mg Cl Cl Mg Cl Cl Mg Cl Cl Mg Cl Cl Mg Cl Cl Mg Cl Cl Mg Cl Cl Mg Cl Cl Mg Cl Cl Mg Cl Cl Mg Cl Cl Mg Cl Cl Mg Cl Cl Mg Cl Cl Mg Cl Cl Mg Cl Cl Mg Cl Cl Mg Cl Cl Mg Cl Cl Mg Cl Cl Mg Cl Cl Mg Cl Cl Mg Cl Cl Mg Cl Cl Mg Cl Cl Mg Cl S Rb Ho S S Rb Ho S S Rb Ho S S Rb Ho S S Rb Ho S S Rb Ho S S Rb Ho S S Rb Ho S S Rb Ho S S Rb Ho S S Rb Ho S S Rb Ho S S Rb Ho S S Rb Ho S S Rb Ho S S Rb Ho S S Rb Ho S S Rb Ho S S Rb Ho S S Rb Ho S S Rb Ho S S Rb Ho S S Rb Ho S S Rb Ho S S Rb Ho S S Rb Ho S S Rb Ho S S Rb Ho S", "substrate_atoms": 144, "positions_from_the_learned_potential_A": [[-9.04, 1.04, 6.8], [-12.66, 9.39, 8.18], [-10.85, 2.08, 9.54], [-9.04, 1.04, 12.63], [-10.84, -0.0, 14.0], [-10.84, 2.09, 15.37], [-9.04, 1.04, 18.48], [-10.84, -0.0, 19.84], [-10.84, 2.09, 21.21], [-9.05, 1.01, 24.24], [-12.65, 9.37, 25.61], [-10.85, 2.09, 27.0], [-10.85, 4.17, 6.8], [-12.66, 3.13, 8.18], [-12.66, 5.21, 9.54], [-10.84, 4.17, 12.63], [-12.65, 3.13, 14.0], [-12.65, 5.22, 15.37], [-10.84, 4.17, 18.48], [-12.65, 3.13, 19.84], [-12.65, 5.22, 21.21], [-10.84, 4.17, 24.26], [-12.65, 3.14, 25.6], [-12.63, 5.21, 27.04], [-12.66, 7.3, 6.8], [-14.47, 6.26, 8.18], [-14.46, 8.34, 9.54], [-12.65, 7.3, 12.63], [-14.46, 6.26, 14.0], [-14.46, 8.35, 15.37], [-12.65, 7.3, 18.48], [-14.46, 6.26, 19.84], [-14.46, 8.35, 21.21], [-12.67, 7.28, 24.28], [-14.45, 6.25, 25.66], [-14.45, 8.38, 27.01], [-5.43, 1.04, 6.8], [-9.04, 9.39, 8.18], [-7.23, 2.08, 9.54], [-5.42, 1.04, 12.63], [-7.23, -0.0, 14.0], [-7.23, 2.09, 15.37], [-5.42, 1.04, 18.48], [-7.23, -0.0, 19.84], [-7.23, 2.09, 21.21], [-5.4, 1.02, 24.29], [-9.05, 9.36, 25.6], [-7.26, 2.05, 26.97], [-7.23, 4.17, 6.8], [-9.04, 3.13, 8.18], [-9.04, 5.21, 9.54], [-7.23, 4.17, 12.63], [-9.04, 3.13, 14.0], [-9.04, 5.22, 15.37], [-7.23, 4.17, 18.48], [-9.04, 3.13, 19.84], [-9.04, 5.22, 21.21], [-7.21, 4.15, 24.24], [-9.02, 3.1, 25.54], [-9.01, 5.18, 27.0], [-9.04, 7.3, 6.8], [-10.85, 6.26, 8.18], [-10.85, 8.34, 9.54], [-9.04, 7.3, 12.63], [-10.84, 6.26, 14.0], [-10.84, 8.35, 15.37], [-9.04, 7.3, 18.48], [-10.84, 6.26, 19.84], [-10.84, 8.35, 21.21], [-9.04, 7.28, 24.25], [-10.85, 6.26, 25.61], [-10.83, 8.32, 27.0], [-1.81, 1.04, 6.8], [-5.43, 9.39, 8.18], [-3.62, 2.08, 9.54], [-1.81, 1.04, 12.63], [-3.61, -0.0, 14.0], [-3.61, 2.09, 15.37], [-1.81, 1.04, 18.48], [-3.61, -0.0, 19.84], [-3.61, 2.09, 21.21], [-1.82, 1.04, 24.33], [-5.44, 9.38, 25.66], [-3.64, 2.07, 27.09], [-3.62, 4.17, 6.8], [-5.43, 3.13, 8.18], [-5.43, 5.21, 9.54], [-3.61, 4.17, 12.63], [-5.42, 3.13, 14.0], [-5.42, 5.22, 15.37], [-3.61, 4.17, 18.48], [-5.42, 3.13, 19.84], [-5.42, 5.22, 21.21], [-3.61, 4.14, 24.32], [-5.44, 3.09, 25.64], [-5.44, 5.2, 27.0], [-5.43, 7.3, 6.8], [-7.24, 6.26, 8.18], [-7.23, 8.34, 9.54], [-5.42, 7.3, 12.63], [-7.23, 6.26, 14.0], [-7.23, 8.35, 15.37], [-5.42, 7.3, 18.48], [-7.23, 6.26, 19.84], [-7.23, 8.35, 21.21], [-5.39, 7.31, 24.29], [-7.22, 6.25, 25.56], [-7.25, 8.29, 27.03], [-12.66, 1.04, 6.8], [-1.81, 9.39, 8.18], [-14.46, 2.08, 9.54], [-12.65, 1.04, 12.63], [0.0, 0.0, 14.0], [-14.46, 2.09, 15.37], [-12.65, 1.04, 18.48], [0.0, 0.0, 19.84], [-14.46, 2.09, 21.21], [-12.65, 1.05, 24.27], [-16.25, 9.39, 25.59], [-14.44, 2.08, 27.04], [-14.46, 4.17, 6.8], [-1.81, 3.13, 8.18], [-1.81, 5.21, 9.54], [-14.46, 4.17, 12.63], [-1.81, 3.13, 14.0], [-1.81, 5.22, 15.37], [-14.46, 4.17, 18.48], [-1.81, 3.13, 19.84], [-1.81, 5.22, 21.21], [-14.47, 4.17, 24.31], [-1.82, 3.13, 25.68], [-1.79, 5.2, 27.06], [-1.81, 7.3, 6.8], [-3.62, 6.26, 8.18], [-3.62, 8.34, 9.54], [-1.81, 7.3, 12.63], [-3.61, 6.26, 14.0], [-3.61, 8.35, 15.37], [-1.81, 7.3, 18.48], [-3.61, 6.26, 19.84], [-3.61, 8.35, 21.21], [-1.81, 7.28, 24.3], [-3.6, 6.24, 25.65], [-3.6, 8.34, 27.04], [-8.47, 5.14, 49.07], [-13.57, 8.91, 49.2], [-11.06, 5.34, 48.57], [-10.59, 8.06, 48.55], [-11.08, 5.38, 45.92], [-11.24, 2.15, 45.83], [-10.6, 8.08, 45.78], [-13.25, 8.38, 45.53], [-10.53, 8.0, 43.0], [-10.71, 4.79, 42.74], [-13.2, 8.31, 42.74], [-10.89, 1.57, 42.48], [-13.13, 8.26, 39.99], [-10.14, 7.4, 39.73], [-10.82, 1.52, 39.73], [-10.32, 4.18, 39.47], [-10.75, 1.48, 36.97], [-12.74, 7.66, 36.72], [-10.25, 4.13, 36.71], [-9.75, 6.79, 36.46], [-10.19, 4.05, 33.96], [-10.39, 0.9, 33.59], [-9.67, 6.68, 33.65], [-12.35, 7.04, 33.52], [-9.67, 6.7, 30.91], [-6.71, 5.88, 30.01], [-12.36, 7.05, 30.86], [-10.0, 0.24, 30.44], [-11.63, 2.79, 49.07], [-2.28, 6.57, 49.2], [-14.22, 3.0, 48.57], [-13.75, 5.71, 48.55], [-14.24, 3.03, 45.92], [-16.21, 9.19, 45.83], [-13.77, 5.74, 45.78], [-1.95, 6.03, 45.53], [-13.69, 5.65, 43.0], [-13.87, 2.44, 42.74], [-1.9, 5.96, 42.74], [-15.86, 8.62, 42.48], [-1.83, 5.91, 39.99], [-13.3, 5.05, 39.73], [-15.79, 8.57, 39.73], [-13.49, 1.83, 39.47], [-15.72, 8.52, 36.97], [-1.44, 5.31, 36.72], [-13.42, 1.78, 36.71], [-12.92, 4.44, 36.46], [-13.35, 1.69, 33.96], [-15.34, 7.93, 33.63], [-12.83, 4.33, 33.65], [-1.06, 4.69, 33.52], [-12.82, 4.33, 30.92], [-9.86, 3.52, 29.96], [-1.06, 4.7, 30.85], [-14.95, 7.27, 30.46], [-0.34, 0.44, 49.07], [-5.44, 4.22, 49.2], [-2.93, 0.65, 48.57], [-2.46, 3.36, 48.55], [-2.94, 0.68, 45.92], [-4.91, 6.84, 45.83], [-2.47, 3.39, 45.78], [-5.11, 3.68, 45.53], [-2.4, 3.3, 43.0], [-2.58, 0.09, 42.74], [-5.07, 3.61, 42.74], [-4.57, 6.27, 42.48], [-4.99, 3.56, 39.99], [-2.01, 2.7, 39.73], [-4.5, 6.22, 39.73], [-4.0, 8.88, 39.47], [-4.42, 6.17, 36.97], [-4.6, 2.96, 36.72], [-3.93, 8.83, 36.71], [-1.62, 2.09, 36.46], [-3.86, 8.74, 33.95], [-4.06, 5.57, 33.62], [-1.54, 1.99, 33.66], [-4.22, 2.34, 33.52], [-1.53, 2.0, 30.92], [-13.02, 1.14, 29.96], [-4.23, 2.36, 30.84], [-3.67, 4.93, 30.46], [-5.31, 7.48, 49.07], [-8.6, 1.87, 49.2], [-7.9, 7.69, 48.57], [-5.62, 1.01, 48.55], [-7.91, 7.73, 45.92], [-8.08, 4.5, 45.83], [-5.63, 1.04, 45.78], [-8.28, 1.34, 45.53], [-5.56, 0.96, 43.0], [-7.55, 7.13, 42.74], [-8.23, 1.26, 42.74], [-7.73, 3.92, 42.48], [-8.16, 1.22, 39.99], [-5.17, 0.35, 39.73], [-7.66, 3.87, 39.73], [-7.16, 6.53, 39.47], [-7.59, 3.83, 36.97], [-7.77, 0.61, 36.72], [-7.09, 6.48, 36.71], [-6.59, 9.14, 36.46], [-7.02, 6.4, 33.96], [-7.22, 3.23, 33.63], [-6.51, 9.03, 33.66], [-9.2, 9.39, 33.53], [-6.52, 9.05, 30.92], [-3.52, 8.19, 30.34], [-7.41, 0.03, 30.87], [-6.83, 2.6, 30.49]], "relaxed_positions_A": [[-9.04, 1.04, 6.8], [-12.66, 9.39, 8.18], [-10.85, 2.08, 9.54], [-9.04, 1.04, 12.63], [-10.84, 0.0, 14.0], [-10.84, 2.09, 15.37], [-9.04, 1.04, 18.48], [-10.84, 0.0, 19.84], [-10.84, 2.09, 21.21], [-9.06, 1.01, 24.25], [-12.65, 9.37, 25.65], [-10.84, 2.09, 27.02], [-10.85, 4.17, 6.8], [-12.66, 3.13, 8.18], [-12.66, 5.21, 9.54], [-10.84, 4.17, 12.63], [-12.65, 3.13, 14.0], [-12.65, 5.22, 15.37], [-10.84, 4.17, 18.48], [-12.65, 3.13, 19.84], [-12.65, 5.22, 21.21], [-10.84, 4.16, 24.27], [-12.65, 3.13, 25.65], [-12.63, 5.21, 27.05], [-12.66, 7.3, 6.8], [-14.47, 6.26, 8.18], [-14.46, 8.34, 9.54], [-12.65, 7.3, 12.63], [-14.46, 6.26, 14.0], [-14.46, 8.35, 15.37], [-12.65, 7.3, 18.48], [-14.46, 6.26, 19.84], [-14.46, 8.35, 21.21], [-12.67, 7.28, 24.29], [-14.46, 6.25, 25.71], [-14.45, 8.37, 27.02], [-5.43, 1.04, 6.8], [-9.04, 9.39, 8.18], [-7.23, 2.08, 9.54], [-5.42, 1.04, 12.63], [-7.23, 0.0, 14.0], [-7.23, 2.09, 15.37], [-5.42, 1.04, 18.48], [-7.23, 0.0, 19.84], [-7.23, 2.09, 21.21], [-5.4, 1.01, 24.3], [-9.05, 9.36, 25.62], [-7.27, 2.04, 26.97], [-7.23, 4.17, 6.8], [-9.04, 3.13, 8.18], [-9.04, 5.21, 9.54], [-7.23, 4.17, 12.63], [-9.04, 3.13, 14.0], [-9.04, 5.22, 15.37], [-7.23, 4.17, 18.48], [-9.04, 3.13, 19.84], [-9.04, 5.22, 21.21], [-7.21, 4.15, 24.26], [-9.03, 3.1, 25.6], [-9.02, 5.18, 27.02], [-9.04, 7.3, 6.8], [-10.85, 6.26, 8.18], [-10.85, 8.34, 9.54], [-9.04, 7.3, 12.63], [-10.84, 6.26, 14.0], [-10.84, 8.35, 15.37], [-9.04, 7.3, 18.48], [-10.84, 6.26, 19.84], [-10.84, 8.35, 21.21], [-9.03, 7.27, 24.26], [-10.85, 6.25, 25.64], [-10.83, 8.31, 27.0], [-1.81, 1.04, 6.8], [-5.43, 9.39, 8.18], [-3.62, 2.08, 9.54], [-1.81, 1.04, 12.63], [-3.61, 0.0, 14.0], [-3.61, 2.09, 15.37], [-1.81, 1.04, 18.48], [-3.61, 0.0, 19.84], [-3.61, 2.09, 21.21], [-1.82, 1.04, 24.34], [-5.43, 9.37, 25.7], [-3.64, 2.06, 27.11], [-3.62, 4.17, 6.8], [-5.43, 3.13, 8.18], [-5.43, 5.21, 9.54], [-3.61, 4.17, 12.63], [-5.42, 3.13, 14.0], [-5.42, 5.22, 15.37], [-3.61, 4.17, 18.48], [-5.42, 3.13, 19.84], [-5.42, 5.22, 21.21], [-3.61, 4.14, 24.34], [-5.44, 3.09, 25.69], [-5.45, 5.2, 27.03], [-5.43, 7.3, 6.8], [-7.24, 6.26, 8.18], [-7.23, 8.34, 9.54], [-5.42, 7.3, 12.63], [-7.23, 6.26, 14.0], [-7.23, 8.35, 15.37], [-5.42, 7.3, 18.48], [-7.23, 6.26, 19.84], [-7.23, 8.35, 21.21], [-5.39, 7.3, 24.31], [-7.22, 6.24, 25.62], [-7.25, 8.3, 27.04], [-12.66, 1.04, 6.8], [-1.81, 9.39, 8.18], [-14.46, 2.08, 9.54], [-12.65, 1.04, 12.63], [0.0, 0.0, 14.0], [-14.46, 2.09, 15.37], [-12.65, 1.04, 18.48], [0.0, 0.0, 19.84], [-14.46, 2.09, 21.21], [-12.65, 1.05, 24.28], [-16.25, 9.38, 25.65], [-14.44, 2.07, 27.07], [-14.46, 4.17, 6.8], [-1.81, 3.13, 8.18], [-1.81, 5.21, 9.54], [-14.46, 4.17, 12.63], [-1.81, 3.13, 14.0], [-1.81, 5.22, 15.37], [-14.46, 4.17, 18.48], [-1.81, 3.13, 19.84], [-1.81, 5.22, 21.21], [-14.47, 4.16, 24.33], [-1.82, 3.12, 25.73], [-1.79, 5.2, 27.08], [-1.81, 7.3, 6.8], [-3.62, 6.26, 8.18], [-3.62, 8.34, 9.54], [-1.81, 7.3, 12.63], [-3.61, 6.26, 14.0], [-3.61, 8.35, 15.37], [-1.81, 7.3, 18.48], [-3.61, 6.26, 19.84], [-3.61, 8.35, 21.21], [-1.82, 7.28, 24.32], [-3.6, 6.23, 25.71], [-3.6, 8.34, 27.06], [-8.48, 5.14, 49.0], [-13.58, 8.92, 49.13], [-11.07, 5.35, 48.5], [-10.59, 8.06, 48.48], [-11.08, 5.38, 45.85], [-11.24, 2.15, 45.75], [-10.61, 8.09, 45.7], [-13.25, 8.38, 45.46], [-10.54, 8.0, 42.93], [-10.71, 4.79, 42.67], [-13.2, 8.31, 42.67], [-10.9, 1.57, 42.41], [-13.13, 8.26, 39.91], [-10.15, 7.4, 39.65], [-10.83, 1.52, 39.65], [-10.33, 4.18, 39.4], [-10.75, 1.48, 36.9], [-12.74, 7.66, 36.64], [-10.26, 4.13, 36.64], [-9.76, 6.79, 36.38], [-10.2, 4.06, 33.88], [-10.39, 0.89, 33.59], [-9.67, 6.68, 33.63], [-12.35, 7.03, 33.48], [-9.68, 6.72, 30.87], [-6.7, 5.86, 30.2], [-12.36, 7.05, 30.87], [-9.99, 0.21, 30.37], [-11.64, 2.79, 49.0], [-2.28, 6.57, 49.13], [-14.23, 3.0, 48.5], [-13.76, 5.71, 48.48], [-14.24, 3.03, 45.85], [-16.21, 9.19, 45.75], [-13.77, 5.74, 45.7], [-1.95, 6.03, 45.46], [-13.7, 5.65, 42.93], [-13.88, 2.44, 42.67], [-1.91, 5.96, 42.67], [-15.87, 8.62, 42.41], [-1.83, 5.91, 39.91], [-13.31, 5.05, 39.65], [-15.8, 8.57, 39.65], [-13.49, 1.83, 39.4], [-15.72, 8.52, 36.9], [-1.44, 5.31, 36.64], [-13.42, 1.79, 36.64], [-12.92, 4.44, 36.38], [-13.36, 1.71, 33.88], [-15.35, 7.93, 33.62], [-12.83, 4.33, 33.63], [-1.06, 4.68, 33.48], [-12.84, 4.35, 30.88], [-9.86, 3.51, 30.17], [-1.07, 4.7, 30.87], [-14.95, 7.24, 30.39], [-0.34, 0.44, 49.0], [-5.44, 4.22, 49.13], [-2.93, 0.65, 48.5], [-2.46, 3.36, 48.48], [-2.95, 0.68, 45.85], [-4.92, 6.85, 45.75], [-2.47, 3.39, 45.7], [-5.12, 3.68, 45.46], [-2.4, 3.3, 42.93], [-2.58, 0.09, 42.67], [-5.07, 3.61, 42.67], [-4.57, 6.27, 42.41], [-5.0, 3.57, 39.91], [-2.01, 2.7, 39.65], [-4.5, 6.22, 39.65], [-4.0, 8.88, 39.4], [-4.43, 6.18, 36.9], [-4.61, 2.96, 36.64], [-3.93, 8.83, 36.64], [-1.62, 2.1, 36.38], [-3.87, 8.75, 33.88], [-4.07, 5.56, 33.62], [-1.54, 1.99, 33.63], [-4.22, 2.33, 33.48], [-1.54, 2.01, 30.88], [-13.02, 1.14, 30.15], [-4.23, 2.36, 30.86], [-3.66, 4.91, 30.38], [-5.31, 7.49, 49.0], [-8.61, 1.87, 49.13], [-7.9, 7.69, 48.5], [-5.62, 1.01, 48.48], [-7.92, 7.73, 45.85], [-8.08, 4.5, 45.75], [-5.64, 1.04, 45.7], [-8.28, 1.34, 45.46], [-5.56, 0.96, 42.93], [-7.55, 7.14, 42.67], [-8.23, 1.26, 42.67], [-7.73, 3.92, 42.41], [-8.16, 1.22, 39.91], [-5.18, 0.35, 39.65], [-7.66, 3.87, 39.65], [-7.16, 6.53, 39.4], [-7.59, 3.83, 36.9], [-7.77, 0.62, 36.64], [-7.09, 6.48, 36.64], [-6.6, 9.14, 36.38], [-7.03, 6.41, 33.88], [-7.22, 3.23, 33.62], [-6.51, 9.04, 33.63], [-9.2, 9.38, 33.49], [-6.53, 9.06, 30.88], [-3.52, 8.18, 30.45], [-7.4, 0.02, 30.88], [-6.82, 2.58, 30.43]], "largest_force_eV_per_A": 0.038}, "run_times": ["structure search with the learned potential PET-MAD and D3 (256 atoms): 349 s on 16 vCPUs (AMD EPYC).", "r²SCAN+rVV10 potentials and edges of a bulk crystal in our DFT code, 2 runs (3 to 4 atoms): 4 to 5 s each on 16 vCPUs (AMD EPYC).", "HSE06 band edges of a bulk crystal in our DFT code (3 atoms): 5 s on 16 vCPUs (AMD EPYC).", "HSE06 band edges of a bulk crystal in our DFT code (4 atoms): 28 s on 16 vCPUs (Intel Xeon).", "r²SCAN+rVV10 relaxation of a slab in our DFT code, 3 runs (112 to 256 atoms): 42 to 986 s each on 16 vCPUs (AMD EPYC, Intel Xeon).", "r²SCAN+rVV10 single point of a slab in our DFT code, 3 runs (112 to 256 atoms): 54 to 339 s each on 16 vCPUs (AMD EPYC, Intel Xeon)."]}